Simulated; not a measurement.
{"formula": "AlB12C2", "space_group": "Cm", "property": "Bader charges", "method": {"name": "r²SCAN, with Bader's analysis of the density", "program": "our DFT code", "known_error": "In our tests on over 100 crystals, our DFT code's and VASP's mean charges of an element differed by 0.01 e in the median, and by about 0.3 e at most, in perchlorates, where our DFT code's match a calculation with all the electrons."}, "notes": ["Sites are numbered by element in the order of the structure's list, and are given only where an element's atoms differ by 0.05 e or more.", "A Bader charge is not an oxidation state: in a salt it's usually smaller, and in an alloy it also counts how the atoms share the space.", "Our own script averages the atoms' charges, and gives any maximum of the density on a bond between two like atoms of a non-metal or metalloid to those atoms.", "The remaining notes are on the crystal's structure and ground state.", "r²SCAN can choose the wrong magnetic order, or give one to a crystal that really has none."], "caution": "The crystal's structure or ground state is in some doubt; see the notes after the results.", "structure": {"cell": {"a": 9.069, "b": 5.619, "c": 5.238, "beta": 120.59}, "sites": [["Al", "2a", 0, 0, 0], ["B", "2a", 0.2217, 0, 0.9607], ["B", "2a", 0.4064, 0, 0.6266], ["B", "2a", 0.4152, 0, 0.9626], ["B", "2a", 0.6026, 0, 0.6141], ["B", "4b", 0.0729, 0.3374, 0.2889], ["B", "4b", 0.2487, 0.1628, 0.3082], ["B", "4b", 0.3444, 0.2561, 0.0981], ["B", "4b", 0.47, 0.2593, 0.4977], ["C", "2a", 0.0351, 0, 0.6713], ["C", "2a", 0.7712, 0, 0.9207]], "relaxed_in": "r²SCAN", "starting_structure": "a guess, made by putting other elements into another crystal's structure, and relaxing or resizing it with learned potentials"}, "values": {"mean_charges_e": {"Al": 2.41, "B": 0.2, "C": -2.43}, "charges_of_unlike_sites_e": {"B1": 0.43, "B2": 0.07, "B3": 0.07, "B4": 0.63, "B5": -0.2, "B6": -0.24, "B7": 0.38, "B8": 0.69, "C1": -2.5, "C2": -2.36}, "mean_basin_volumes_Å3": {"Al": 3.9, "B": 6.8, "C": 14.4}}, "ground_state": {"method": "r²SCAN", "program": "our DFT code", "energy_above_hull_meV_per_atom": 0, "magnetic_order": "antiferromagnetic"}, "notes_on_the_results": {"notes": ["The remaining notes are on the crystal's structure and ground state.", "In r²SCAN, a gap as narrow as this crystal's is often half the real one, or less."]}, "run_times": {"this_property": ["Our DFT code, r²SCAN single point with Bader charges (30 atoms, 192 k-points, spin-polarised): 78 s on 16 vCPUs (AMD EPYC)."]}}